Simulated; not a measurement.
{"series": "Pairs of La on a site of Al with a defect on a site of Al in α-Al2O3, at the charge -1", "what_changes": "the partner", "about": "These values are gathered from the members' own records, and the series may have further members that aren't given here. A pair of members is compared in the methods that have both. The methods disagree on it if two put it in opposite orders, each by more than any stated margin, and it's otherwise too close to tell if one is within that margin. Signs are counted likewise. A percentage is null where the mean size is within the margin. Agreement between methods doesn't show that they're right.", "quantities": [{"quantity": "the relaxation volume with the Fermi level tied to the valence band's edge, in Å³", "methods_and_checks": ["Plane-wave PAW DFT, from supercells' stresses, with each method on its own lattice. Against measurements, and as a share of their mean size, HSE06 missed the volumes of 12 dopants in Si, Ge, GaAs and diamond by 20% on average, the pressure shifts of 16 levels in Si, Ge, GaAs and InP by 19%, and the traceless dipoles of 6 defects in Si and diamond by 26%, with every clear sign right. Most of those levels' shifts are largely the band's own. No other host was checked, and so no oxide or nitride."], "members": [{"member": "Ca on a site of Al", "HSE06": 29.4, "DD-r²SCAN": 29.3, "r²SCAN": 29.6}, {"member": "Ge on a site of Al", "HSE06": 28.9, "DD-r²SCAN": 28.7, "r²SCAN": 29.2}, {"member": "Hf on a site of Al", "HSE06": 33.5, "DD-r²SCAN": 33.4, "r²SCAN": 33.6}, {"member": "La on a site of Al", "HSE06": 38.6, "DD-r²SCAN": 38.5, "r²SCAN": 39.0}, {"member": "Mg on a site of Al", "HSE06": 21.9, "DD-r²SCAN": 21.8, "r²SCAN": 22.1}, {"member": "Si on a site of Al", "HSE06": 28.3, "DD-r²SCAN": 27.9, "r²SCAN": 28.4}, {"member": "Zn on a site of Al", "HSE06": 22.9, "DD-r²SCAN": 22.8, "r²SCAN": 23.0}, {"member": "Zr on a site of Al", "HSE06": 33.8, "DD-r²SCAN": 33.9, "r²SCAN": 34.2}], "agreement": {"margin": 0.7, "all methods": {"on_each_member's_sign": {"agree": 8, "disagree": 0}, "on_each_pair's_order": {"agree": 25, "disagree": 0, "too_close_to_tell": 3}}, "DD-r²SCAN against HSE06": {"on_each_member's_sign": {"agree": 8, "disagree": 0}, "on_each_pair's_order": {"agree": 25, "disagree": 0, "too_close_to_tell": 3}, "mean_difference": -0.125, "mean_absolute_difference_as_percent_of_the_mean_size": 0.5, "mean_absolute_difference_in_changes_between_members_as_percent_of_their_mean_size": 2.1}, "r²SCAN against HSE06": {"on_each_member's_sign": {"agree": 8, "disagree": 0}, "on_each_pair's_order": {"agree": 25, "disagree": 0, "too_close_to_tell": 3}, "mean_difference": 0.225, "mean_absolute_difference_as_percent_of_the_mean_size": 0.8, "mean_absolute_difference_in_changes_between_members_as_percent_of_their_mean_size": 2.2}}}]}